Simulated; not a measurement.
{"formula": "Y5CuGa4", "space_group": "P4/mmm", "property": "Bader charges", "method": {"name": "r²SCAN, with Bader's analysis of the density", "program": "our DFT code", "known_error": "In our tests on over 100 crystals, our DFT code's and VASP's mean charges of an element differed by 0.01 e in the median, and by about 0.3 e at most, in perchlorates, where our DFT code's match a calculation with all the electrons."}, "notes": ["Sites are numbered by element in the order of the structure's list, and are given only where an element's atoms differ by 0.05 e or more.", "A Bader charge is not an oxidation state: in a salt it's usually smaller, and in an alloy it also counts how the atoms share the space.", "Our own script averages the atoms' charges, and gives any maximum of the density on a bond between two like atoms of a non-metal or metalloid to those atoms.", "Electrons between the atoms, as in an electride, count as an atom's unless the density has a maximum there."], "structure": {"cell": {"a": 3.535, "c": 17.887}, "sites": [["Y", "1a", 0, 0, 0], ["Y", "2g", 0, 0, 0.2022], ["Y", "2g", 0, 0, 0.4049], ["Cu", "1d", 0.5, 0.5, 0.5], ["Ga", "2h", 0.5, 0.5, 0.1007], ["Ga", "2h", 0.5, 0.5, 0.3043]], "relaxed_in": "r²SCAN", "starting_structure": "a guess, made by putting other elements into a known structure and scaling its cell"}, "values": {"mean_charges_e": {"Y": 1.47, "Cu": -1.5, "Ga": -1.46}, "charges_of_unlike_sites_e": {"Y1": 1.44, "Y2": 1.45, "Y3": 1.51, "Ga1": -1.44, "Ga2": -1.49}, "mean_basin_volumes_Å3": {"Y": 17.1, "Cu": 25.3, "Ga": 28.2}}, "ground_state": {"method": "r²SCAN", "program": "our DFT code", "energy_above_hull_meV_per_atom": 99, "magnetic_order": "none"}, "run_times": {"this_property": ["Our DFT code, r²SCAN single point with Bader charges (10 atoms, 392 k-points): 33 s on 4 vCPUs (AMD EPYC)."]}}